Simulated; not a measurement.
{"what": "One Ne atom of 25 eV hits Si(100)-(2×1), with one F on each dimer atom, along the normal, as an ion from a plasma would", "aimed_at": "a point 0.1 Å from the highest Si atom", "series": "Other records change one of the energy, the projectile, the angle, the aim and the surface.", "method": "Born–Oppenheimer dynamics on r²SCAN forces from plane-wave PAW DFT in VASP, at a cutoff of 400 eV, with the PAW files Si_GW, H_GW, F_GW_new and Ne_GW, the Γ point, Gaussian smearing of 0.08 eV and no dipole correction. Our script moved the atoms by velocity Verlet, with a varying time step. The slab was relaxed in r²SCAN, to forces of 0.02 eV/Å, and starts at rest, with no thermal or zero-point motion. The Ne arrives as a neutral atom with 25 eV far from the surface, and stands for an ion that has been neutralised on its way in. The atoms at the slab's back are on weak springs, with friction and a mass of at least 16 daltons, so that they take up the shock as a deep solid would. Atoms over 6.1 Å to the side of the first contact have a weaker friction, which takes up what would have spread sideways, unless the projectile has touched them or they're off their sites. Spin-polarised states are tried as atoms come loose. They're also tried every 70 steps while a bond is broken. If a trial's state is lower, and the atom or group that gains the moment is loose, that gets the difference back as motion, having been pulled back by too high a state. Otherwise the difference is lost. Whatever comes clear of the slab is taken out of the cell, and its energy is corrected for the rest of its way by calculating it and the slab apart. The run ends 60 fs after the last atom had 1 eV or was on its way out, or at a limit of time or steps. It goes on for up to 510 fs after the hardest collision while a halogen, or a projectile heavier than He, is driven in and most of the energy is potential, since it may then rebound. If a bond has changed, an atom other than H is over 2 Å from its place, or the slab has gained or lost an atom, it's then relaxed with its back held, which is a sudden quench.", "surface": "The slab was cut from the bulk crystal, with 7 atomic layers and an H-capped back. The lowest 2 layers and their H are held. For this impact it was repeated sideways, to 2 times the area and thickened by 2.7 Å of its crystal. The cell is Si₁₄₄F₁₆H₃₂, over 236 Å², and 13.2 Å thick. Here only 64 atoms count as its back, and the rest are free.", "known_errors": "This is one trajectory, and no yield or mean. The first collision changes smoothly with the aim and the energy, but what leaves and what damage stays can change wholly with a shift of a few tenths of an Å, as a real surface's vibrations would bring. The surface is undamaged, where one under a plasma is soon disordered. The electrons stay in their ground state, so an ion's neutralisation energy and any heating of the electrons are left out. Along the part of its path that lies no more than 1 Å outside the slab, Lindhard and Scharff's formula puts the projectile's loss to them at 0.6 eV (2% of its energy), which is only a rough guide for so slow an atom. The usual cells' sizes and frictions were tested with the learned potential NEP89 and a ZBL repulsion, on 780 impacts of Ar at 25 to 75 eV on 13 surfaces, against cells of about 800 to 1,500 atoms, which for the amorphous ones were wider but no deeper. The projectile's fate was the same in 97%, and the energy that it kept differed by a mean 0.4% of the impact's. Where either cell lost an atom off its top, both lost as many in about 70%. The counts of broken bonds differed by 28% of their mean. This sort of impact hasn't been checked against measurements.", "depths": "Depths count down from the host's top, which is the highest atom of its own elements in the slab at rest, outside any loose molecule, and are negative above that. Bonds are judged by distance.", "first_atoms_near_the_line_of_flight_in_r²SCAN": [{"atom": "F", "depth_Å": -1.51, "off_the_line_by_Å": 0.59, "bonded_to": "1 Si", "its_shortest_bond_Å": 1.61, "Bader_charge_e": -0.84}, {"atom": "Si", "depth_Å": 0.0, "off_the_line_by_Å": 0.1, "bonded_to": "3 Si and 1 F", "its_shortest_bond_Å": 1.61, "Bader_charge_e": 0.87}, {"atom": "Si", "depth_Å": 1.2, "off_the_line_by_Å": 1.95, "bonded_to": "4 Si", "its_shortest_bond_Å": 2.35}, {"atom": "Si", "depth_Å": 4.0, "off_the_line_by_Å": 1.18, "bonded_to": "4 Si", "its_shortest_bond_Å": 2.34}], "outcome_in_r²SCAN": "The Ne is reflected, and keeps 1.20 eV (4.8% of its energy). Nothing else leaves within 447 fs. Once relaxed, atoms of the slab that have moved by over 1 Å: 1 F (it began 1.5 Å above the host's top). The furthest move is 7.46 Å. Bonds between its remaining atoms that are broken: 1 Si–F and 1 Si–Si. New ones: 2 Si–F (1.76 to 1.77 Å).", "the_trajectory_in_r²SCAN": {"fs": 447, "steps": 201, "the_projectile's_greatest_depth_Å": -1.51, "its_closest_approaches_Å": {"F": 1.31, "Si": 1.92}, "falls_to_a_lower_electronic_state": ["0.24 eV at 78 fs"], "what_came_clear": [{"what": "Ne", "through": "the top", "clear_after_fs": 164, "kinetic_energy_far_away_eV": 1.2, "degrees_from_the_normal": 30, "turned_by_degrees": 150, "cost_of_the_rest_of_its_way_when_taken_out_eV": -0.01}], "greatest_kinetic_energy_of_one_of_the_slab's_atoms_eV": {"Si": {"in_the_trajectory": 7.52, "from_a_head-on_collision_of_two_free_atoms": 24.33}, "F": {"in_the_trajectory": 15.07, "from_a_head-on_collision_of_two_free_atoms": 24.98}}, "where_the_energy_is_at_the_end_eV": {"the_motion_of_all_that_left": 1.2, "the_motion_of_all_that_stayed": 5.61, "potential_energy": 8.45, "taken_up_by_friction": 9.73, "lost_in_changes_of_electronic_state": 0.24, "lost_by_the_total's_error": -0.23}, "some_steps": {"columns": ["fs", "the projectile's depth, Å", "its kinetic energy, eV", "its nearest atom, Å", "the slab's kinetic energy, eV", "the potential energy, eV"], "rows": [[0.8, -4.24, 24.98, "F 2.79", 0.0, 0.02], [5.1, -3.59, 24.76, "F 2.16", 0.0, 0.21], [9.3, -2.94, 21.48, "F 1.57", 0.14, 3.3], [13.4, -2.45, 9.32, "F 1.31", 5.32, 10.43], [15.9, -2.28, 6.57, "F 1.49", 12.03, 6.29], [23.6, -1.96, 6.41, "Si 2.27", 16.65, 1.9], [32.2, -1.68, 3.86, "F 1.75", 15.3, 5.8], [48.0, -1.51, 1.26, "Si 2.05", 17.0, 6.71], [81.0, -1.77, 1.57, "F 2.34", 11.81, 10.98], [97.9, -2.0, 1.18, "F 2.14", 10.49, 11.87], [119.4, -2.44, 1.08, "F 2.22", 7.1, 14.89], [158.4, -3.54, 1.19, "F 3.05", 5.21, 16.18], [200.4, null, null, null, 7.53, 13.25], [407.8, null, null, null, 5.98, 8.82]]}}, "the_hardest_collision": {"about": "The step with the greatest force on the projectile, before anything had left. Its potential energy counts from the slab at rest and the projectile far away, and is a single point in each method on r²SCAN's structures. ", "fs": 13.4, "depth_Å": -2.45, "nearest_atom": "F", "distance_Å": 1.31, "r²SCAN_force_eV_per_Å": 43.3, "the_projectile's_kinetic_energy_eV": 9.32, "potential_energy_eV": {"r²SCAN": 10.43, "r²SCAN+rVV10": 10.37, "PBEsol": 10.01, "RPBE": 10.7}, "the_methods'_spread": "0.69 eV, which is 3% of the impact's energy"}, "afterwards": {"about": "The slab was relaxed in r²SCAN to forces of 0.07 eV/Å, which can leave a few tenths of an eV of strain. The lasting energy is that of this slab, and of each atom or group that was taken out, relaxed and at rest, over the untouched slab's and the free projectile's. The other methods' are single points on r²SCAN's structures. One k-point couples the damage to its periodic images, so each method's value includes +0.17 eV, by which a shifted 2×2 mesh changes r²SCAN's on the same structures.", "lasting_energy_eV (negative is downhill)": {"r²SCAN": 3.27, "r²SCAN+rVV10": 3.23, "PBEsol": 2.94, "RPBE": 3.17}, "methods_on_its_sign": "they agree", "starting_places_with_no_like_atom_within_1_Å": "1 F", "the_furthest_moves_of_over_1_Å": ["F from -0.48 0.35 1.51 to -5.20 3.97 -2.97"]}, "starting_structure": {"about": "36 atoms at and beneath the first contact, relaxed in r²SCAN. All places are in Cartesian Å, with x and y from the aim, and z from the host's top. The line of flight crosses x = y = 0 at z = 0.00.", "cell": [[10.872, 10.872, 0.0], [-10.872, 10.872, 0.0], [0.0, 0.0, 27.2]], "r²SCAN_gap_on_these_k-points_eV": 1.16, "atoms": ["F 1.99 -2.12 1.52", "F 4.71 0.59 1.52", "F -3.45 3.31 1.52", "F -0.73 -4.84 1.52", "F -0.48 0.35 1.51", "F 2.24 3.06 1.51", "F -3.20 -2.37 1.51", "Si -0.09 -0.03 0.00", "Si 1.62 -1.74 0.00", "Si 2.62 2.68 0.00", "Si -2.81 -2.75 0.00", "Si 4.33 0.97 0.00", "Si -1.10 -4.46 0.00", "Si -3.82 3.69 0.00", "Si 3.42 -0.83 -1.19", "Si -2.01 4.60 -1.19", "Si -4.73 1.88 -1.19", "Si 0.82 1.77 -1.20", "Si -1.90 -0.95 -1.20", "Si 0.71 -3.55 -1.20", "Si 3.54 4.49 -1.20", "Si -4.62 -3.66 -1.20", "Si -0.60 3.19 -2.46", "Si -3.31 0.47 -2.46", "Si 4.84 -2.25 -2.46", "Si 2.12 -4.97 -2.46", "Si 2.12 0.47 -2.67", "Si -0.59 -2.25 -2.67", "Si -1.95 1.83 -3.85", "Si 0.77 4.54 -3.85", "Si -4.67 -0.89 -3.85", "Si 0.77 -0.89 -4.00", "Si 3.48 1.83 -4.00", "Si -1.95 -3.61 -4.00", "Si -0.62 0.49 -5.28", "Si 2.15 -2.28 -5.28"]}, "run_times": ["r²SCAN relaxation in VASP (192 atoms): 1,748 s on 32 vCPUs (AMD EPYC).", "single points of a free atom or molecule in VASP, in several spin states (r²SCAN) (1 atoms): 35 s on 16 vCPUs (AMD EPYC).", "a leg of a r²SCAN trajectory in VASP, 6 runs (193 atoms): 2,301 to 7,596 s each on 32 vCPUs (AMD EPYC, Intel Xeon).", "r²SCAN relaxation in VASP, after an impact (192 atoms): 2,819 s on 32 vCPUs (AMD EPYC).", "single points in VASP (r²SCAN, r²SCAN+rVV10, PBEsol, RPBE), 3 runs (192 to 193 atoms): 458 to 1,033 s each on 32 vCPUs (AMD EPYC, Intel Xeon).", "single points of a free atom or molecule in VASP, in several spin states (r²SCAN, r²SCAN+rVV10, PBEsol, RPBE) (1 atoms): 72 s on 16 vCPUs (AMD EPYC).", "single point in VASP (r²SCAN), 2 runs (192 atoms): 764 to 1,005 s each on 32 vCPUs (AMD EPYC, Intel Xeon).", "r²SCAN single point in VASP, with Bader's charges by critic2 (192 atoms): 302 s on 32 vCPUs (Intel Xeon)."]}